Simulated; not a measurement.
{"series": "Reactions with Si2H6 in the gas: silylation, by its Si–SiH3, at a precursor's Br", "what_changes": "the precursor, which may be a fragment of one or the product of its earlier exchanges, and may never have been made", "about": "These values are gathered from the members' own records, and the series may have further members that aren't given here. A pair of members is compared in the methods that have both. The methods disagree on it if two put it in opposite orders, each by more than any stated margin, and it's otherwise too close to tell if one is within that margin. Signs are counted likewise. A percentage is null where the mean size is within the margin. Agreement between methods doesn't show that they're right.", "quantities": [{"quantity": "the reaction's enthalpy at 298 K, in kJ/mol", "methods_and_checks": ["Single points in def2-TZVPD in PySCF, on ωB97X-D3(BJ) structures (or in a few cases ωB97X-V's) that the learned potential OrbMol-v2 proposed, with harmonic thermal terms. Each is one reaction of free molecules in the gas, which was listed by rule, and the pair may react faster in another way. Against measurements on small molecules, ωB97M-V missed three of our five marks. Its reaction enthalpies are off by 7 kJ/mol on average (8%) in 27 cases with no transition metal, which passed, and by 20 (24%) in 14 with one, which missed. Its 16 rates of abstraction are off threefold on average, which passed. Its 12 other rates are off twentyfold, and their changes between like cases by 106%, which missed. The worst are its only two of transition metals: Ti(NMe2)4 with NH3 is ten million times too slow, for no known reason, and Fe(CO)4 with H2, which changes spin, 20,000 times too fast. Its 20 activation energies are off by 7 kJ/mol (42%), which missed. In that order CCSD(T), which lacks that Ti case, is off by 6%, 16%, elevenfold, eightfold and 21%. Four more cases have no calculated rate. Nearly all the rates are of silanes and germanes, and none is of Mo, W, Ru, Rh or Ir, nor of an exchange between centres, a silylation, an addition to an oxo or a transfer of O."], "members": [{"member": "BBr3 + Si2H6 → BBr2SiH3 + SiH3Br", "ωB97M-V": -10.8, "PW6B95-D3(BJ)": -6.9, "PBE0-D3(BJ)": -4.2, "r²SCAN-D4": -4.7}, {"member": "MoBr4 + Si2H6 → Mo(SiH3)Br3 + SiH3Br (MoBr4 as a triplet) (Mo(SiH3)Br3 as a triplet)", "ωB97M-V": -4.7, "PW6B95-D3(BJ)": 9.8, "PBE0-D3(BJ)": 10.1, "r²SCAN-D4": 16.8}, {"member": "MoO2Br2 + Si2H6 → MoO2(SiH3)Br + SiH3Br", "note": "Its own record has doubts.", "ωB97M-V": 21.0, "PW6B95-D3(BJ)": 32.1, "PBE0-D3(BJ)": 35.2, "r²SCAN-D4": 44.2}, {"member": "NbBr5 + Si2H6 → Nb(SiH3)Br4 + SiH3Br", "ωB97M-V": -11.3, "PW6B95-D3(BJ)": 5.2, "PBE0-D3(BJ)": 6.8, "r²SCAN-D4": 19.7}, {"member": "ScBr3 + Si2H6 → Sc(SiH3)Br2 + SiH3Br", "ωB97M-V": 131.5, "PW6B95-D3(BJ)": 137.2, "PBE0-D3(BJ)": 137.4, "r²SCAN-D4": 144.7}, {"member": "SiBr4 + Si2H6 → SiH3SiBr3 + SiH3Br", "ωB97M-V": -12.4, "PW6B95-D3(BJ)": -12.9, "PBE0-D3(BJ)": -12.8, "r²SCAN-D4": -11.4}, {"member": "TaBr5 + Si2H6 → Ta(SiH3)Br4 + SiH3Br", "ωB97M-V": 19.3, "PW6B95-D3(BJ)": 29.8, "PBE0-D3(BJ)": 30.2, "r²SCAN-D4": 37.9}, {"member": "TiBr4 + Si2H6 → Ti(SiH3)Br3 + SiH3Br", "ωB97M-V": 55.3, "PW6B95-D3(BJ)": 73.0, "PBE0-D3(BJ)": 76.8, "r²SCAN-D4": 91.8}, {"member": "WBr5 + Si2H6 → W(SiH3)Br4 + SiH3Br", "note": "Its own record has doubts.", "ωB97M-V": -29.3, "PW6B95-D3(BJ)": -14.9, "PBE0-D3(BJ)": -14.0, "r²SCAN-D4": -5.3}], "agreement": {"margin": 4.0, "all methods": {"on_each_member's_sign": {"agree": 7, "disagree": 2}, "on_each_pair's_order": {"agree": 29, "disagree": 1, "too_close_to_tell": 6}}, "PW6B95-D3(BJ) against ωB97M-V": {"on_each_member's_sign": {"agree": 7, "disagree": 2}, "on_each_pair's_order": {"agree": 31, "disagree": 0, "too_close_to_tell": 5}, "mean_difference": 10.4, "mean_absolute_difference_as_percent_of_the_mean_size": 32.1, "mean_absolute_difference_in_changes_between_members_as_percent_of_their_mean_size": 14.0}, "PBE0-D3(BJ) against ωB97M-V": {"on_each_member's_sign": {"agree": 7, "disagree": 2}, "on_each_pair's_order": {"agree": 30, "disagree": 0, "too_close_to_tell": 6}, "mean_difference": 11.9, "mean_absolute_difference_as_percent_of_the_mean_size": 36.4, "mean_absolute_difference_in_changes_between_members_as_percent_of_their_mean_size": 15.5}, "r²SCAN-D4 against ωB97M-V": {"on_each_member's_sign": {"agree": 7, "disagree": 2}, "on_each_pair's_order": {"agree": 29, "disagree": 1, "too_close_to_tell": 6}, "mean_difference": 19.5, "mean_absolute_difference_as_percent_of_the_mean_size": 59.2, "mean_absolute_difference_in_changes_between_members_as_percent_of_their_mean_size": 25.8}}}, {"quantity": "the enthalpy of the fastest path's highest saddle over the free reactants at 298 K, in kJ/mol", "methods_and_checks": ["Single points in def2-TZVPD in PySCF, on ωB97X-D3(BJ) structures (or in a few cases ωB97X-V's) that the learned potential OrbMol-v2 proposed, with harmonic thermal terms. Each is one reaction of free molecules in the gas, which was listed by rule, and the pair may react faster in another way. Against measurements on small molecules, ωB97M-V missed three of our five marks. Its reaction enthalpies are off by 7 kJ/mol on average (8%) in 27 cases with no transition metal, which passed, and by 20 (24%) in 14 with one, which missed. Its 16 rates of abstraction are off threefold on average, which passed. Its 12 other rates are off twentyfold, and their changes between like cases by 106%, which missed. The worst are its only two of transition metals: Ti(NMe2)4 with NH3 is ten million times too slow, for no known reason, and Fe(CO)4 with H2, which changes spin, 20,000 times too fast. Its 20 activation energies are off by 7 kJ/mol (42%), which missed. In that order CCSD(T), which lacks that Ti case, is off by 6%, 16%, elevenfold, eightfold and 21%. Four more cases have no calculated rate. Nearly all the rates are of silanes and germanes, and none is of Mo, W, Ru, Rh or Ir, nor of an exchange between centres, a silylation, an addition to an oxo or a transfer of O."], "members": [{"member": "BBr3 + Si2H6 → BBr2SiH3 + SiH3Br", "ωB97M-V": 129.8, "PW6B95-D3(BJ)": 117.8, "PBE0-D3(BJ)": 117.9, "r²SCAN-D4": 134.5}, {"member": "ScBr3 + Si2H6 → Sc(SiH3)Br2 + SiH3Br", "ωB97M-V": 95.2, "PW6B95-D3(BJ)": 83.4, "PBE0-D3(BJ)": 81.2, "r²SCAN-D4": 88.0}, {"member": "SiBr4 + Si2H6 → SiH3SiBr3 + SiH3Br", "ωB97M-V": 253.7, "PW6B95-D3(BJ)": 227.9, "PBE0-D3(BJ)": 229.0, "r²SCAN-D4": 242.5}, {"member": "TiBr4 + Si2H6 → Ti(SiH3)Br3 + SiH3Br", "ωB97M-V": 157.7, "PW6B95-D3(BJ)": 135.4, "PBE0-D3(BJ)": 145.0, "r²SCAN-D4": 166.1}, {"member": "WBr5 + Si2H6 → W(SiH3)Br4 + SiH3Br", "note": "Its own record has doubts.", "ωB97M-V": 106.3, "PW6B95-D3(BJ)": 86.2, "PBE0-D3(BJ)": 99.5, "r²SCAN-D4": 118.2}], "agreement": {"margin": 4.0, "all methods": {"on_each_member's_sign": {"agree": 5, "disagree": 0}, "on_each_pair's_order": {"agree": 9, "disagree": 0, "too_close_to_tell": 1}}, "PW6B95-D3(BJ) against ωB97M-V": {"on_each_member's_sign": {"agree": 5, "disagree": 0}, "on_each_pair's_order": {"agree": 9, "disagree": 0, "too_close_to_tell": 1}, "mean_difference": -18.4, "mean_absolute_difference_as_percent_of_the_mean_size": 12.4, "mean_absolute_difference_in_changes_between_members_as_percent_of_their_mean_size": 10.4}, "PBE0-D3(BJ) against ωB97M-V": {"on_each_member's_sign": {"agree": 5, "disagree": 0}, "on_each_pair's_order": {"agree": 10, "disagree": 0}, "mean_difference": -14.0, "mean_absolute_difference_as_percent_of_the_mean_size": 9.4, "mean_absolute_difference_in_changes_between_members_as_percent_of_their_mean_size": 10.3}, "r²SCAN-D4 against ωB97M-V": {"on_each_member's_sign": {"agree": 5, "disagree": 0}, "on_each_pair's_order": {"agree": 10, "disagree": 0}, "mean_difference": 1.32, "mean_absolute_difference_as_percent_of_the_mean_size": 5.8, "mean_absolute_difference_in_changes_between_members_as_percent_of_their_mean_size": 16.8}}}]}